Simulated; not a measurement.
{"series": "Selective deposition: each precursor on a layer of iPrOH [isopropanol] on bare Mo(110)", "what_changes": "the precursor", "about": "These values are gathered from the members' own records, and the series may have further members that aren't given here. A pair of members is compared in the methods that have both. The methods disagree on it if two put it in opposite orders, each by more than any stated margin, and it's otherwise too close to tell if one is within that margin. Signs are counted likewise. A percentage is null where the mean size is within the margin. Agreement between methods doesn't show that they're right.", "quantities": [{"quantity": "the whole precursor's adsorption energy on the full layer, in eV", "methods_and_checks": ["Plane-wave PAW DFT on slabs in the DFT code. Learned potentials proposed the structures, r²SCAN+rVV10 converged them, and any other method is a single point on those. Energies have no zero-point terms. Each member has the fastest of its searched reactions, by transition-state theory at 250 °C and 10 Pa, so the sort can change along the series. A product can fall back until its by-product leaves, or until a further step uses it up, which is assumed to take a second. An H atom that splits off an arriving molecule on a metal is assumed not to return. The layer is one packing in a small periodic cell, on an ideal slab, and a missing molecule repeats in every cell. A real layer has a range of gaps, and boundaries and dirt, and can spread aside to make room. A co-reactant can also change it, as by hydrolysing a silane's remaining ligands. So these numbers don't say whether a real film grows. No barrier in a layer has been checked against a measurement. Forty cases on layers were searched again, from another seed and with twice the effort. In r²SCAN+rVV10, 76 bound states moved by 0.06 eV on average (5% of the binding), and three were lower by 0.2 to 0.9 eV. 126 reactions' tops moved by 0.15 eV (13% of their mean distance from the gas's level): 12 were lower by 0.2 to 1.3 eV, and 14 higher by 0.2 to 1.0. So the fastest rate at 250 °C moved over a hundredfold on 17 of 75 faces. Both searches share their potentials and their rules for sites, and can miss the same path. These are calculated steps on ideal slabs, and no forecast of whether or where a film grows, even where the methods agree. A rule that we built on such steps called 22 of 50 published cases of selective deposition rightly (44%), where always saying “no selectivity” gets 25."], "members": [{"member": "Mo(CO)₆ [hexacarbonylmolybdenum]", "r²SCAN+rVV10": -0.36, "rev-vdW-DF2": -0.25, "optB88-vdW": -0.51}, {"member": "MoCl₅ [molybdenum pentachloride]", "r²SCAN+rVV10": -4.96, "rev-vdW-DF2": -4.37, "optB88-vdW": -4.27}, {"member": "MoO₂Cl₂ [dichlorodioxomolybdenum]", "r²SCAN+rVV10": -1.15, "rev-vdW-DF2": -0.83, "optB88-vdW": -1.06}], "agreement": {"margin": 0.1, "all methods": {"on_each_member's_sign": {"agree": 3, "disagree": 0}, "on_each_pair's_order": {"agree": 3, "disagree": 0}}, "rev-vdW-DF2 against r²SCAN+rVV10": {"on_each_member's_sign": {"agree": 3, "disagree": 0}, "on_each_pair's_order": {"agree": 3, "disagree": 0}, "mean_difference": 0.34, "mean_absolute_difference_as_percent_of_the_mean_size": 15.8, "mean_absolute_difference_in_changes_between_members_as_percent_of_their_mean_size": 10.4}, "optB88-vdW against r²SCAN+rVV10": {"on_each_member's_sign": {"agree": 3, "disagree": 0}, "on_each_pair's_order": {"agree": 3, "disagree": 0}, "mean_difference": 0.21, "mean_absolute_difference_as_percent_of_the_mean_size": 14.4, "mean_absolute_difference_in_changes_between_members_as_percent_of_their_mean_size": 18.3}}}, {"quantity": "the whole precursor's adsorption energy on the layer with one molecule missing, in eV", "methods_and_checks": ["Plane-wave PAW DFT on slabs in the DFT code. Learned potentials proposed the structures, r²SCAN+rVV10 converged them, and any other method is a single point on those. Energies have no zero-point terms. Each member has the fastest of its searched reactions, by transition-state theory at 250 °C and 10 Pa, so the sort can change along the series. A product can fall back until its by-product leaves, or until a further step uses it up, which is assumed to take a second. An H atom that splits off an arriving molecule on a metal is assumed not to return. The layer is one packing in a small periodic cell, on an ideal slab, and a missing molecule repeats in every cell. A real layer has a range of gaps, and boundaries and dirt, and can spread aside to make room. A co-reactant can also change it, as by hydrolysing a silane's remaining ligands. So these numbers don't say whether a real film grows. No barrier in a layer has been checked against a measurement. Forty cases on layers were searched again, from another seed and with twice the effort. In r²SCAN+rVV10, 76 bound states moved by 0.06 eV on average (5% of the binding), and three were lower by 0.2 to 0.9 eV. 126 reactions' tops moved by 0.15 eV (13% of their mean distance from the gas's level): 12 were lower by 0.2 to 1.3 eV, and 14 higher by 0.2 to 1.0. So the fastest rate at 250 °C moved over a hundredfold on 17 of 75 faces. Both searches share their potentials and their rules for sites, and can miss the same path. These are calculated steps on ideal slabs, and no forecast of whether or where a film grows, even where the methods agree. A rule that we built on such steps called 22 of 50 published cases of selective deposition rightly (44%), where always saying “no selectivity” gets 25."], "members": [{"member": "Mo(CO)₆ [hexacarbonylmolybdenum]", "r²SCAN+rVV10": -0.54, "rev-vdW-DF2": -0.38, "optB88-vdW": -0.63}, {"member": "MoCl₅ [molybdenum pentachloride]", "r²SCAN+rVV10": -5.46, "rev-vdW-DF2": -4.98, "optB88-vdW": -4.92}, {"member": "MoO₂Cl₂ [dichlorodioxomolybdenum]", "r²SCAN+rVV10": -4.54, "rev-vdW-DF2": -4.03, "optB88-vdW": -4.09}], "agreement": {"margin": 0.1, "all methods": {"on_each_member's_sign": {"agree": 3, "disagree": 0}, "on_each_pair's_order": {"agree": 3, "disagree": 0}}, "rev-vdW-DF2 against r²SCAN+rVV10": {"on_each_member's_sign": {"agree": 3, "disagree": 0}, "on_each_pair's_order": {"agree": 3, "disagree": 0}, "mean_difference": 0.383, "mean_absolute_difference_as_percent_of_the_mean_size": 10.9, "mean_absolute_difference_in_changes_between_members_as_percent_of_their_mean_size": 7.1}, "optB88-vdW against r²SCAN+rVV10": {"on_each_member's_sign": {"agree": 3, "disagree": 0}, "on_each_pair's_order": {"agree": 3, "disagree": 0}, "mean_difference": 0.3, "mean_absolute_difference_as_percent_of_the_mean_size": 10.2, "mean_absolute_difference_in_changes_between_members_as_percent_of_their_mean_size": 12.8}}}]}